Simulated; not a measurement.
{"property": "migration barrier, by several methods", "host": "LiBr", "host_structure": "rock-salt", "defect": "vacancy of Li", "charge": -1, "unpaired_electrons": 0, "definition": "One hop of an atom of Li into the fully charged vacancy, over the shortest distance between two sites of that element (in r²SCAN's perfect crystal, 3.87 Å), counted from the lower of its two ends. It had one elastic band, and no other path or form was sought, so it needn't be the barrier to long-range diffusion. That charge needn't be the stable one.", "in_every_method": "The structures are r²SCAN's, in fixed supercells on the host's r²SCAN lattice, and the other methods' values are at those. A method shares the doubts of those that it builds on. There is no zero-point, thermal or spin–orbit term, and the two functionals have no added dispersion term. The supercells have no spin polarisation. A charged cell has a uniform background, and no correction, which would nearly cancel in a barrier.", "check_against_measurements": "The measured barriers were in cubic halides, LiH, MgO and SrTiO₃, and all but one were under 1 eV, so they say little of other oxides, nitrides or higher charges, whose errors may be several times as large.", "methods": [{"method": "r²SCAN", "program": "dft", "how": "Plane-wave PAW DFT at 520 eV, in 216 sites. The structures were relaxed with Γ alone, and the value is from single points with one mean-value k-point.", "known_error": "It missed 18 measured barriers of vacancies in simple salts and oxides by 0.10 eV on average (at worst 0.34 too low).", "barrier_eV": 0.37, "energies_of_the_band's_images_as_relaxed_eV": [0.0, 0.19, 0.37, 0.37, 0.31, 0.1, 0.0]}, {"method": "HSE06", "program": "dft", "how": "r²SCAN's value, plus the change from r²SCAN to HSE06 in self-consistent single points, in 64 sites at 520 eV with one mean-value k-point.", "known_error": "It missed 18 measured barriers of vacancies in simple salts and oxides by 0.12 eV on average (at worst 0.38 too low).", "barrier_eV": 0.31}, {"method": "RPA+ on r²SCAN's orbitals", "program": "dft", "how": "r²SCAN's value, plus the change from r²SCAN to exact exchange with random-phase correlation and a local short-range correction, evaluated once on r²SCAN's orbitals. That is for the whole cell of 64 sites at 500 eV, without the cores' correlation, at the one k-point (½, ½, 0).", "known_error": "It missed 18 measured barriers of vacancies in simple salts and oxides by 0.09 eV on average (at worst 0.33 too low). Another k-point moved its change by up to 0.24 eV in a test with a small gap, and by 0.03 or less in four others.", "barrier_eV": 0.37, "each_run_with_its_scf": ["5.1 minutes on 32 vCPUs, with 13 GiB", "5.4 minutes on 32 vCPUs, with 13 GiB"]}, {"method": "RPA+ on HSE06's orbitals", "program": "dft", "how": "HSE06's value, plus the change from HSE06 to exact exchange with random-phase correlation and a local short-range correction, evaluated once on HSE06's orbitals. That is for the whole cell of 64 sites at 500 eV, without the cores' correlation, at the one k-point (½, ½, 0).", "known_error": "It missed 18 measured barriers of vacancies in simple salts and oxides by 0.09 eV on average (at worst 0.34 too low). Other k-points moved its change by up to 0.05 eV in five hops in Si and Ge.", "barrier_eV": 0.36, "each_run_with_its_scf": ["5.9 minutes on 32 vCPUs, with 17 GiB", "6.0 minutes on 32 vCPUs, with 17 GiB"]}, {"method": "CCSD(T) embedded in RPA+", "program": "dft", "how": "The value in RPA+ on HSE06's orbitals, plus the change when coupled cluster with singles, doubles and perturbative triples replaces it for 62 electrons on and around 3 Li and 7 Br, in the same cell and at the same k-point. It keeps about 8 to 11 virtual natural orbitals for each occupied one, with an MP2 correction for more. The rest of the crystal stays in RPA+.", "known_error": "It missed 18 measured barriers of vacancies in simple salts and oxides by 0.09 eV on average (at worst 0.34 too low). A larger region or more virtual orbitals moved it by up to 0.03 eV in five simple closed-shell hops.", "barrier_eV": 0.37, "each_run_with_its_scf_and_rpa": ["29.4 minutes on 32 vCPUs, with 41 GiB", "28.1 minutes on 32 vCPUs, with 42 GiB"]}], "warnings_in_those_runs": {"correlation_precision": "With these settings, the correlated method runs partly below double precision."}, "structures": {"about": "r²SCAN's places in the smaller cell, in Å, of the atoms near the change, at the minimum and then at the saddle, where like atoms are paired by nearness. A star marks CCSD(T)'s region.", "unit_cell_ang": [[5.48, 0.0, 0.0], [0.0, 5.48, 0.0], [0.0, 0.0, 5.48]], "supercell_ang": [[10.96, 0.0, 0.0], [0.0, 10.96, 0.0], [0.0, 0.0, 10.96]], "atoms": ["Li* 0.00 0.00 0.00 → 0.76 1.54 1.54", "Br* 0.00 -0.16 2.67 → -0.04 -0.27 2.85", "Br* 0.00 2.67 -0.16 → -0.04 2.85 -0.27", "Br* 2.82 2.67 2.67 → 2.75 2.64 2.64", "Br* 2.74 -0.07 -0.07 → 2.71 0.02 0.01", "Br* -2.75 -0.07 -0.08 → -2.83 -0.06 -0.06", "Br* 0.00 -2.81 -0.09 → -0.02 -2.88 -0.08", "Br* 0.00 -0.09 -2.81 → -0.02 -0.08 -2.88", "Li* 2.67 0.00 2.67 → 2.86 -0.22 2.77", "Li* 2.67 2.67 0.00 → 2.86 2.77 -0.23"]}, "run_times": ["r²SCAN relaxation of the crystal, in the DFT code (8 atoms): 10 s on 16 vCPUs (AMD EPYC).", "r²SCAN relaxation, in the DFT code, 4 runs (63 to 215 atoms): 9 to 41 s each on 16 vCPUs (AMD EPYC).", "r²SCAN elastic band, in the DFT code, 2 runs (63 to 215 atoms): 31 to 108 s each on 32 vCPUs (AMD EPYC).", "r²SCAN single point, in the DFT code, 4 runs (63 to 215 atoms): 6 to 32 s each on 16 vCPUs (AMD EPYC).", "HSE06 single point, in the DFT code, 2 runs (63 atoms): 29 to 31 s each on 16 vCPUs (AMD EPYC).", "RPA+ single point on r²SCAN's orbitals, in the DFT code, 2 runs (63 atoms): 307 to 326 s each on 32 vCPUs (AMD EPYC).", "RPA+ single point on HSE06's orbitals, in the DFT code, 2 runs (63 atoms): 354 to 362 s each on 32 vCPUs (AMD EPYC).", "CCSD(T) within RPA+ single point on HSE06's orbitals, in the DFT code, 2 runs (63 atoms): 1,686 to 1,765 s each on 32 vCPUs (AMD EPYC)."]}